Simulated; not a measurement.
{"material": "amorphous Si₇₄Y₂₁Ti₅ oxide", "family": "silicate, aluminate and oxynitride glasses", "design": {"Al": 0, "Mg": 0, "Sr": 0, "La": 0, "Y": 21, "Sc": 0, "Ta": 0, "Ti": 5, "nitrogen": 0}, "nominal_atomic_percent": {"Si": 25.56, "Y": 7.25, "Ti": 1.73, "O": 65.46}, "method": "One small cell of this glass, which a learned potential quenched from the melt. r²SCAN in the DFT code relaxed the atoms without spin, in a cell whose volume the potential had set, and HSE06 was run on the result. A gap lies between a cell's highest filled and lowest empty levels at Γ, so tail and defect states count. The formation energy is from the elements' crystals and O₂ and N₂ molecules, with no correction. The quench is many orders of magnitude faster than any real melt's, and the glass has no hydrogen or pores, so a deposited film may be denser or lighter. This composition may crystallise or unmix when it is really melted.", "check_against_measurements": "None of these values has been checked against measurements.", "atoms_in_the_cell": {"O": 53, "Si": 21, "Ti": 1, "Y": 6}, "shows_crystalline_order": false, "formation_energy_ev_per_atom": -3.078, "r2scan_gap_ev": 4.107, "hse06_gap_ev": 5.466, "relaxation": {"converged": true, "steps": 7, "energy_change_ev": -0.134, "largest_force_left_ev_per_angstrom": 0.044}, "structure_from_the_learned_potential": {"cubic_cell_side_angstrom": 10.59, "positions_angstrom": {"O": [[7.331, 4.77, 9.191], [6.796, 8.535, 7.006], [0.777, 8.733, 3.391], [10.158, 8.765, 6.647], [7.094, 7.444, 9.359], [6.133, 2.457, 5.159], [1.767, 1.047, 2.409], [6.802, 1.831, 7.58], [2.882, 2.579, 4.107], [8.932, 6.379, 7.722], [9.357, 6.301, 10.254], [3.122, 6.115, 2.03], [2.992, 10.215, 4.604], [5.343, 4.253, 3.336], [1.023, 5.749, 7.89], [0.465, 5.64, 1.737], [3.635, 7.938, 0.308], [0.935, 1.178, 10.05], [6.921, 6.305, 4.411], [4.321, 1.7, 2.069], [9.869, 2.689, 0.967], [8.49, 5.8, 2.197], [4.706, 5.396, 10.564], [2.297, 3.599, 1.781], [9.382, 5.894, 4.811], [1.933, 3.647, 6.247], [9.765, 8.007, 1.526], [0.278, 0.355, 5.094], [10.2, 9.472, 9.507], [5.434, 10.445, 3.651], [6.173, 10.564, 1.168], [5.766, 1.942, 10.109], [6.842, 1.939, 2.774], [7.957, 3.873, 3.82], [4.641, 8.39, 8.565], [8.668, 8.665, 3.885], [2.119, 5.909, 10.222], [0.174, 3.185, 4.344], [9.149, 1.997, 9.097], [1.938, 5.041, 3.979], [4.414, 2.649, 7.123], [4.162, 5.131, 6.142], [6.568, 10.031, 9.23], [5.055, 0.222, 6.163], [0.876, 0.284, 7.61], [3.09, 4.189, 8.488], [4.72, 8.251, 4.928], [4.139, 10.465, 10.115], [8.921, 0.529, 6.859], [8.905, 3.186, 6.797], [0.632, 3.699, 9.466], [9.839, 10.584, 2.521], [2.082, 9.239, 9.201]], "Si": [[1.689, 4.846, 9.066], [9.805, 9.0, 2.829], [9.684, 6.426, 1.299], [8.182, 5.52, 3.776], [3.433, 3.945, 6.89], [3.633, 9.009, 9.68], [6.286, 8.6, 8.498], [4.569, 9.835, 4.893], [10.399, 2.396, 10.083], [2.87, 2.222, 2.499], [8.457, 1.901, 7.623], [1.871, 5.103, 2.334], [5.61, 1.706, 6.471], [1.698, 3.534, 4.624], [10.339, 10.39, 6.533], [3.52, 6.328, 0.432], [0.859, 10.41, 9.184], [6.433, 3.211, 3.781], [5.664, 0.827, 2.416], [5.703, 0.364, 10.244], [8.071, 6.161, 9.132]], "Ti": [[1.412, 10.378, 3.765]], "Y": [[10.181, 4.72, 6.434], [4.7, 6.162, 4.327], [5.46, 3.816, 9.339], [8.232, 7.777, 5.721], [9.442, 2.056, 2.893], [0.047, 7.655, 8.561]]}}, "structure_relaxed_by_dft": {"cubic_cell_side_angstrom": 10.59, "positions_angstrom": {"O": [[7.331, 4.746, 9.148], [6.874, 8.603, 7.038], [0.778, 8.795, 3.317], [10.193, 8.771, 6.652], [7.076, 7.418, 9.373], [6.116, 2.458, 5.181], [1.666, 1.069, 2.431], [6.81, 1.801, 7.606], [2.886, 2.552, 4.108], [8.919, 6.4, 7.733], [9.333, 6.254, 10.268], [3.086, 6.119, 1.985], [2.997, 10.183, 4.617], [5.332, 4.278, 3.384], [1.025, 5.749, 7.842], [0.438, 5.594, 1.763], [3.596, 7.945, 0.257], [0.966, 1.203, 10.04], [6.925, 6.296, 4.442], [4.27, 1.657, 2.068], [9.897, 2.737, 0.934], [8.477, 5.801, 2.23], [4.672, 5.417, 10.544], [2.279, 3.581, 1.787], [9.388, 5.87, 4.827], [1.956, 3.641, 6.244], [9.791, 7.984, 1.492], [0.23, 0.337, 5.069], [10.239, 9.508, 9.474], [5.436, 10.468, 3.698], [6.17, 10.546, 1.215], [5.79, 1.942, 10.156], [6.79, 1.968, 2.767], [7.95, 3.86, 3.838], [4.687, 8.414, 8.557], [8.708, 8.615, 3.859], [2.073, 5.917, 10.184], [0.186, 3.201, 4.371], [9.168, 1.955, 9.087], [1.991, 5.024, 3.964], [4.449, 2.661, 7.18], [4.189, 5.112, 6.166], [6.611, 10.031, 9.287], [5.026, 0.228, 6.205], [0.87, 0.35, 7.587], [3.097, 4.212, 8.49], [4.728, 8.263, 4.974], [4.172, 10.468, 10.139], [8.915, 0.495, 6.856], [8.895, 3.151, 6.791], [0.605, 3.711, 9.397], [9.713, 10.586, 2.446], [2.123, 9.293, 9.133]], "Si": [[1.674, 4.857, 9.02], [9.793, 9.013, 2.773], [9.663, 6.398, 1.308], [8.181, 5.504, 3.804], [3.449, 3.935, 6.902], [3.656, 9.033, 9.644], [6.331, 8.62, 8.514], [4.571, 9.843, 4.93], [10.414, 2.397, 10.057], [2.824, 2.192, 2.504], [8.461, 1.861, 7.618], [1.867, 5.089, 2.322], [5.62, 1.7, 6.5], [1.719, 3.529, 4.626], [10.349, 10.396, 6.531], [3.479, 6.341, 0.39], [0.889, 10.448, 9.148], [6.421, 3.221, 3.793], [5.637, 0.828, 2.441], [5.735, 0.364, 10.286], [8.055, 6.146, 9.133]], "Ti": [[1.427, 10.382, 3.796]], "Y": [[10.166, 4.682, 6.437], [4.719, 6.173, 4.364], [5.456, 3.817, 9.361], [8.272, 7.783, 5.724], [9.471, 2.041, 2.846], [0.033, 7.672, 8.564]]}}, "run_times": ["a learned potential's quench at 7 K/ps in LAMMPS, 4 melts to a run, 4 runs (397 to 402 atoms): 3,854 to 4,316 s each on 4 vCPUs (AMD EPYC).", "a learned potential's quench of 6 small cells in LAMMPS (81 atoms): 173 s on 4 vCPUs (AMD EPYC).", "r²SCAN relaxation, 6 runs (81 atoms): 55 to 154 s each on 16 vCPUs (Intel Xeon).", "r²SCAN single point, 6 runs (81 atoms): 10 to 17 s each on 16 vCPUs (Intel Xeon).", "HSE06 single point, 6 runs (81 atoms): 26 to 38 s each on 16 vCPUs (Intel Xeon)."]}